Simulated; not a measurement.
{"material": "Cmc2₁ SrBi₂Ta₂O₉(100) on Fm-3m LiF(100)", "family": "junctions of semiconductors and insulators", "design": {"substrate": "LiF", "film": "SrBi2Ta2O9", "fit": 1}, "method": "One abrupt interface between two stoichiometric slabs in vacuum, at 0 K, with the film strained to the substrate. Indices are on the axes of each space group's standard setting. Each crystal was relaxed beforehand in r²SCAN+rVV10 in VASP. The learned potential PET-MAD ranked its faces and endings, and with D3 chose the arrangement, and but for magnetic metals and some other magnets set the film's thinning and inner displacements and each slab's far face, which DFT holds as they are. r²SCAN+rVV10 in our DFT code (PAW, 480 eV, dipole correction) relaxed up to 6 Å on each side of the interface, and the same atoms of each slab alone, for up to three pairs of endings. The values are those of the pair with the highest work of separation less the cost of its two cuts, which is the potential's less what the bare slabs gain in DFT. Band edges are those of the unstrained bulk crystals in HSE06, plus any spin–orbit shift from r²SCAN in VASP, lined up by the atoms' potentials in each slab's middle, and followed to the interface along any field there.", "check_against_measurements": {"summary": "The valence offsets were compared with published measurements on 103 pairs, whatever face was measured, and the conduction offsets on 40, many of them derived from measured gaps. They were 0.91 and 0.93 eV off (root mean square). Half of the valence offsets were within 0.38 eV, but 19 missed by over 1 eV, and the worst by 3.9 eV. Sorted afterwards, those with a face that is said to be made neutral by a partly filled plane, or with a warning of a field, did no better than predicting no change, and those with a gap of over 6 eV were about 1.2 eV off. The work and the dipole are unchecked. About a fifth of the library was added after this comparison: most of its magnets, ordered alloys and semimetals, every crystal of over 24 atoms, and those with Pr, Nd or a noble gas.", "properties": {"valence offset": {"bar": "missed, with a mean error in a change of 0.92 eV, against a bar of 0.35 and 1.76 for predicting no change", "least_change_taken_as_resolved": "0.95 eV"}, "conduction offset": {"bar": "missed, with a mean error in a change of 0.70 eV, against a bar of 0.35 and 1.42 for predicting no change", "least_change_taken_as_resolved": "0.95 eV"}}}, "known_limit": "Our DFT code often warns that a k-mesh, which is shifted off Γ, lacks the crystal's symmetry. For 107 bulk crystals with that warning, the HSE06 gaps were within 0.1 eV of VASP's. Its effect on the slabs is untested.", "warnings": ["Only those faces of SrBi₂Ta₂O₉ that have small cells were tried, so it may have one of lower energy.", "Nothing tests how far the two crystals would react in time, or whether this interface could be grown. Other faces, endings or oxygen contents can give very different values."], "caution": "Some of these results are doubtful; see the notes after them.", "substrate": {"formula": "LiF", "space_group": "Fm-3m", "lattice_lengths_A": [3.966, 3.966, 3.966], "face": "(100)", "cells_in_the_ending": 1, "outer_planes_before_relaxing": "LiF, LiF at 2.0 Å", "on_the_relaxed_bare_face": "each element's outermost atom lies at a depth of 0.0 Å for F and 0.1 Å for Li", "hse06_gap_eV": 11.85, "r2scan_rvv10_gap_without_spin_orbit_coupling_eV": 10.43, "spin_orbit_coupling_included": false, "bare_ionisation_energy_eV": 9.3, "bare_electron_affinity_eV": -2.55}, "film": {"formula": "SrBi2Ta2O9", "space_group": "Cmc2_1", "lattice_lengths_A": [24.755, 5.533, 5.518], "face": "(100)", "cells_in_the_ending": 1, "outer_planes_before_relaxing": "O₂, Bi₂ at 1.3 Å, O₂ at 2.3 Å (the cut goes through a plane of O₄, and leaves it partly filled, with O₂)", "on_the_relaxed_bare_face": "each element's outermost atom lies at a depth of 0.0 Å for O, 1.1 Å for Bi, 4.2 Å for Ta and 6.2 Å for Sr", "note": "The lattice lengths are the unstrained crystal's, and the bare levels the strained film's.", "hse06_gap_eV": 3.74, "r2scan_rvv10_gap_without_spin_orbit_coupling_eV": 2.9, "spin_orbit_coupling_included": true, "bare_ionisation_energy_eV": 8.65, "bare_electron_affinity_eV": 4.92}, "fit": "1 cell of SrBi₂Ta₂O₉(100) on 4 of LiF(100), with [010] along [011], in 31.5 Å² and 128 atoms; the film is strained by +1.7% and +1.4% in the plane and −0.7% along its normal", "values": {"valence_offset_eV": 1.88, "conduction_offset_eV": -6.23, "work_of_separation_J_per_m2": 0.59, "shortest_distance_across_A": 1.96, "interface_dipole_eV": 1.23, "alignment": "straddling (type I), with the lower conduction edge in SrBi₂Ta₂O₉ and the higher valence edge in SrBi₂Ta₂O₉"}, "standard_errors": {}, "definitions": {"valence_offset_eV": "The film's valence edge less the substrate's.", "conduction_offset_eV": "The film's conduction edge less the substrate's.", "work_of_separation_J_per_m2": "The energy to part the interface into two relaxed slabs, with the film still strained.", "shortest_distance_across_A": "The shortest distance between an atom of the substrate and one of the film.", "interface_dipole_eV": "How far joining raises the film's levels against the substrate's, from where a common vacuum level puts them."}, "search": ["the learned potential PET-MAD, with D3's dispersion, relaxed 32 placings, and has a work of separation of 0.67 J/m² for this one", "LiF ends, before relaxing and in one cell of its face, in LiF, LiF at 2.0 Å", "SrBi₂Ta₂O₉ ends, before relaxing and in one cell of its face, in O₂, Bi₂ at 1.3 Å, O₂ at 2.3 Å (the cut goes through a plane of O₄, and leaves it partly filled, with O₂)"], "other_endings": [], "bonding": "shortest distance across 1.96 Å (O–Li, the film's atom first); contacts within 1.17 times their covalent radii and 0.7 Å of both atoms' shortest: O–Li 6.4 per nm² at 1.96–1.98 Å", "structure": {"cell_A": [[5.609, 0.0, 0.0], [0.0, 5.609, 0.0], [0.0, 0.0, 56.0]], "symbols": "Li F Li F Li F Li F Li F Li F Li F Li F Li F Li F Li F Li F Li F Li F Li F Li F Li F Li F Li F Li F Li F Li F Li F Li F Li F Li F Li F Li F Li F Li F Li F Li F Li F Li F Li F Li F O O Bi Bi O O Ta Ta O O O O Sr Sr O O O O O O Ta Ta O O Bi Bi O O O O Bi Bi O O Ta Ta O O O O Sr Sr O O O O Ta Ta O O O O Bi Bi O O", "substrate_atoms": 72, "positions_from_the_learned_potential_A": [[0.0, 5.61, 6.7], [1.41, 1.4, 6.61], [1.41, 1.4, 8.63], [0.0, 5.61, 8.64], [0.0, 0.0, 10.63], [1.4, 1.4, 10.63], [1.4, 1.4, 12.61], [0.0, 0.0, 12.61], [0.0, 0.0, 14.6], [1.4, 1.4, 14.6], [1.4, 1.4, 16.58], [0.0, 0.0, 16.58], [0.0, 5.6, 18.57], [1.41, 1.4, 18.58], [1.43, 1.4, 20.59], [5.58, 0.02, 20.56], [0.04, 5.58, 22.47], [1.38, 1.4, 22.5], [0.0, 2.8, 6.7], [1.41, 4.21, 6.61], [1.41, 4.21, 8.63], [0.0, 2.8, 8.64], [-0.0, 2.8, 10.63], [1.4, 4.21, 10.63], [1.4, 4.21, 12.61], [-0.0, 2.8, 12.61], [-0.0, 2.8, 14.6], [1.4, 4.21, 14.6], [1.4, 4.21, 16.58], [-0.0, 2.8, 16.58], [5.61, 2.81, 18.56], [1.41, 4.21, 18.59], [1.42, 4.2, 20.56], [5.58, 2.78, 20.56], [0.04, 2.83, 22.46], [1.34, 4.21, 22.53], [2.81, 5.61, 6.7], [4.21, 1.4, 6.61], [4.21, 1.4, 8.63], [2.81, 5.61, 8.64], [2.8, -0.0, 10.63], [4.21, 1.4, 10.63], [4.21, 1.4, 12.61], [2.8, -0.0, 12.61], [2.8, -0.0, 14.6], [4.21, 1.4, 14.6], [4.21, 1.4, 16.58], [2.8, -0.0, 16.58], [2.8, 5.6, 18.56], [4.2, 1.4, 18.55], [4.18, 1.4, 20.44], [2.83, 0.02, 20.6], [2.73, 5.52, 22.7], [4.35, 1.42, 23.06], [2.81, 2.8, 6.7], [4.21, 4.21, 6.61], [4.21, 4.21, 8.63], [2.81, 2.8, 8.64], [2.8, 2.8, 10.63], [4.21, 4.21, 10.63], [4.21, 4.21, 12.61], [2.8, 2.8, 12.61], [2.8, 2.8, 14.6], [4.21, 4.21, 14.6], [4.21, 4.21, 16.58], [2.8, 2.8, 16.58], [2.8, 2.81, 18.56], [4.2, 4.21, 18.58], [4.19, 4.2, 20.6], [2.83, 2.79, 20.6], [2.71, 2.87, 22.72], [4.25, 4.2, 22.54], [0.67, 0.01, 49.39], [0.08, 2.81, 49.38], [1.3, 1.61, 48.27], [5.07, 4.42, 48.27], [1.2, 4.11, 46.99], [5.17, 1.3, 46.99], [1.76, 4.18, 45.19], [4.61, 1.38, 45.18], [3.15, 2.69, 45.24], [3.22, 5.5, 45.23], [0.42, 5.55, 44.75], [0.34, 2.75, 44.76], [4.58, 4.21, 43.14], [1.8, 1.4, 43.14], [4.35, 1.29, 43.14], [2.01, 4.07, 43.14], [0.32, 2.77, 41.43], [0.43, 5.57, 41.44], [3.25, 5.46, 41.08], [3.11, 2.65, 41.06], [4.6, 1.38, 41.07], [1.78, 4.19, 41.07], [4.94, 1.23, 39.23], [1.44, 4.06, 39.22], [4.82, 4.59, 38.24], [1.64, 1.78, 38.22], [3.3, 0.17, 37.03], [3.12, 2.97, 37.03], [0.32, 2.97, 36.97], [0.49, 0.17, 36.96], [4.45, 1.79, 35.78], [2.02, 4.59, 35.76], [4.24, 4.06, 34.77], [2.14, 1.23, 34.76], [4.58, 4.19, 32.92], [1.8, 1.38, 32.92], [0.3, 2.64, 32.93], [0.45, 5.46, 32.92], [3.24, 5.57, 32.54], [3.12, 2.77, 32.56], [1.77, 4.21, 30.85], [4.61, 1.4, 30.85], [1.55, 1.29, 30.85], [4.81, 4.07, 30.85], [3.14, 2.76, 29.22], [3.22, 5.55, 29.24], [1.81, 1.37, 28.79], [4.57, 4.17, 28.8], [0.41, 5.49, 28.76], [0.35, 2.7, 28.75], [2.34, 1.3, 27.02], [4.04, 4.13, 26.97], [2.07, 4.24, 26.07], [3.94, 1.43, 25.37], [2.6, 2.8, 24.69], [2.77, 5.53, 24.66]], "relaxed_positions_A": [[0.0, 5.61, 6.7], [1.41, 1.4, 6.61], [1.41, 1.4, 8.63], [0.0, 5.61, 8.64], [0.0, 0.0, 10.63], [1.4, 1.4, 10.63], [1.4, 1.4, 12.61], [0.0, 0.0, 12.61], [0.0, 0.0, 14.6], [1.4, 1.4, 14.6], [1.4, 1.4, 16.58], [0.0, 0.0, 16.58], [0.0, 5.61, 18.57], [1.41, 1.4, 18.57], [1.43, 1.4, 20.59], [5.59, 0.02, 20.55], [0.03, 5.59, 22.47], [1.39, 1.4, 22.49], [0.0, 2.8, 6.7], [1.41, 4.21, 6.61], [1.41, 4.21, 8.63], [0.0, 2.8, 8.64], [0.0, 2.8, 10.63], [1.4, 4.21, 10.63], [1.4, 4.21, 12.61], [0.0, 2.8, 12.61], [0.0, 2.8, 14.6], [1.4, 4.21, 14.6], [1.4, 4.21, 16.58], [0.0, 2.8, 16.58], [5.61, 2.81, 18.57], [1.4, 4.21, 18.58], [1.42, 4.21, 20.57], [5.59, 2.78, 20.55], [0.04, 2.82, 22.47], [1.35, 4.21, 22.52], [2.81, 5.61, 6.7], [4.21, 1.4, 6.61], [4.21, 1.4, 8.63], [2.81, 5.61, 8.64], [2.8, 0.0, 10.63], [4.21, 1.4, 10.63], [4.21, 1.4, 12.61], [2.8, 0.0, 12.61], [2.8, 0.0, 14.6], [4.21, 1.4, 14.6], [4.21, 1.4, 16.58], [2.8, 0.0, 16.58], [2.8, 5.6, 18.57], [4.2, 1.4, 18.55], [4.19, 1.4, 20.46], [2.83, 0.01, 20.58], [2.74, 5.53, 22.72], [4.35, 1.42, 23.05], [2.81, 2.8, 6.7], [4.21, 4.21, 6.61], [4.21, 4.21, 8.63], [2.81, 2.8, 8.64], [2.8, 2.8, 10.63], [4.21, 4.21, 10.63], [4.21, 4.21, 12.61], [2.8, 2.8, 12.61], [2.8, 2.8, 14.6], [4.21, 4.21, 14.6], [4.21, 4.21, 16.58], [2.8, 2.8, 16.58], [2.8, 2.81, 18.57], [4.2, 4.21, 18.57], [4.19, 4.2, 20.6], [2.83, 2.79, 20.58], [2.73, 2.87, 22.74], [4.25, 4.2, 22.53], [0.67, 0.01, 49.41], [0.08, 2.81, 49.4], [1.3, 1.61, 48.29], [5.07, 4.42, 48.29], [1.2, 4.11, 47.01], [5.17, 1.3, 47.01], [1.76, 4.18, 45.21], [4.61, 1.38, 45.2], [3.15, 2.69, 45.26], [3.22, 5.5, 45.25], [0.42, 5.55, 44.77], [0.34, 2.75, 44.78], [4.58, 4.21, 43.16], [1.8, 1.4, 43.16], [4.35, 1.29, 43.16], [2.01, 4.07, 43.16], [0.32, 2.77, 41.45], [0.43, 5.57, 41.46], [3.25, 5.46, 41.1], [3.11, 2.65, 41.08], [4.6, 1.39, 41.09], [1.78, 4.19, 41.09], [4.94, 1.23, 39.25], [1.44, 4.06, 39.24], [4.82, 4.59, 38.26], [1.64, 1.78, 38.24], [3.3, 0.17, 37.05], [3.12, 2.97, 37.05], [0.32, 2.97, 36.99], [0.5, 0.17, 36.98], [4.45, 1.79, 35.8], [2.02, 4.59, 35.78], [4.24, 4.06, 34.79], [2.14, 1.23, 34.78], [4.59, 4.19, 32.94], [1.8, 1.39, 32.94], [0.3, 2.64, 32.95], [0.45, 5.46, 32.94], [3.24, 5.57, 32.56], [3.12, 2.77, 32.58], [1.77, 4.21, 30.87], [4.61, 1.4, 30.87], [1.55, 1.29, 30.87], [4.81, 4.07, 30.87], [3.14, 2.76, 29.24], [3.22, 5.55, 29.25], [1.81, 1.37, 28.82], [4.57, 4.17, 28.82], [0.41, 5.49, 28.79], [0.35, 2.7, 28.77], [2.34, 1.29, 27.04], [4.04, 4.13, 26.99], [2.07, 4.24, 26.1], [3.92, 1.43, 25.41], [2.61, 2.82, 24.71], [2.75, 5.54, 24.67]], "largest_force_eV_per_A": 0.03}, "notes_on_the_results": {"warnings": ["SrBi₂Ta₂O₉'s bare levels, and so the dipole, are those of its partly filled plane, and may be far from a real surface's. So may the line-up, where the crystals hardly bond."]}, "run_times": ["structure search with the learned potential PET-MAD and D3 (128 atoms): 299 s on 16 vCPUs (AMD EPYC).", "r²SCAN+rVV10 potentials and edges of a bulk crystal in our DFT code, 2 runs (2 to 28 atoms): 4 to 16 s each on 16 vCPUs (AMD EPYC).", "HSE06 band edges of a bulk crystal in our DFT code (2 atoms): 4 s on 16 vCPUs (AMD EPYC).", "HSE06 band edges of a bulk crystal in our DFT code (28 atoms): 33 s on 60 vCPUs (AMD EPYC).", "r²SCAN+rVV10 relaxation of a slab in our DFT code, 3 runs (56 to 128 atoms): 72 to 512 s each on 16 vCPUs (Intel Xeon).", "r²SCAN+rVV10 single point of a slab in our DFT code, 3 runs (56 to 128 atoms): 18 to 142 s each on 16 vCPUs (AMD EPYC, Intel Xeon)."]}